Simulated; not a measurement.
{"property": "how strain changes a point defect's energies", "host": "wurtzite GaN", "formula": "GaN", "defect": "Sn on a site of Ga paired with a vacancy of Ga", "symbol": "Sn_Ga–v_Ga", "method": "Plane-wave PAW DFT, in a supercell of 300 sites with one k-point at Γ, Gaussian smearing of 0.01 eV and no symmetry, at 0 K and without vibrations, dispersion or spin–orbit coupling. Each charge starts from its own lowest site, structure and spin, which a search of many sites, rebonded shapes and random moves had found in r²SCAN and HSE06, without strain and with an older build. HSE06 relaxed the atoms to 0.005 eV/Å without strain, and to 0.01 at each strain of the series. DD-r²SCAN and r²SCAN each moved the atoms again, without strain. Each method has its own lattice and elastic constants, and its cutoff's middle is 510 eV in HSE06, 570 eV in DD-r²SCAN and 570 eV in r²SCAN. DD-r²SCAN is a dielectric-dependent global hybrid on r²SCAN, whose 18.4% of exact exchange is the inverse of r²SCAN's optical permittivity. G₀W₀ gives only the slope of the host's gap, on r²SCAN's orbitals and lattice and among 6×6×2 k-points, and warned that its gap or screening isn't converged. Each relaxed cell was searched for lower electronic states, with an open shell's net spin held. A strained one starts from the unstrained structure and magnetic order, so another form may come lower under strain. Dipoles come from the stress less the perfect supercell's, averaged over the defect's own symmetry. Charged formation energies have Kumagai and Oba's correction, with r²SCAN's static permittivity and its slope in the strain. Their dipoles take the band edge's own slope, in place of the program's estimated offset.", "known_error": "Against measurements, and as a share of their mean size, HSE06 missed the volumes of 12 dopants in Si, Ge, GaAs and diamond by 20% on average, the pressure shifts of 16 levels in Si, Ge, GaAs and InP by 19%, and the traceless dipoles of 6 defects in Si and diamond by 26%, with every clear sign right. Most of those levels' shifts are largely the band's own. No other host was checked, and so no oxide or nitride.", "definitions": "Strain and stress are positive in tension. The conventional cell's a lies along x and its b in the plane of x and y, and tensors are listed as xx, yy, zz, yz, xz and xy. The elastic dipole is minus the formation energy's slope in the strain, with the atoms' chemical potentials fixed. The relaxation volume is that energy's slope in the pressure, where 1 Å³ is 6.24 meV/GPa. It's the crystal's change of volume at a fixed number of sites. An atom's listed neighbours are only its nearest, and may leave out bonds that are over about a tenth longer. So these volumes and the series leave out the new site that a vacancy's atom may take elsewhere, which its formation volume and enthalpy would include. A charged defect's values depend on where its electrons go, and have the Fermi level tied to the valence band's top unless they name the conduction band. Where a strain splits either edge, dipoles and slopes take its mean, while the series takes the highest valence state and the lowest conduction one. Under biaxial strain the crystal is a film on the named plane with a free face, and under uniaxial stress a bar along the named direction with free sides, both by linear elasticity. Slopes are for the printed orientation under each equivalent plane or direction. The series takes at each sign the one that lowers the energy most, as if the defect could turn. Each charge is oriented and turned by itself, so the difference of two charges' printed slopes needn't be a level's. The values hold only for the printed form and its copies under the host's symmetry. Any form on an unlike site or along an unlike bond (basal instead of along c, or the reverse) wasn't strained, though it can lie close in energy and have slopes of the other sign.", "notes": ["By the search it can also take the charge +1, at which it wasn't strained."], "host_crystal": {"space_group": "P6_3mc", "a_b_c_Å": {"HSE06": [3.185, 3.185, 5.178], "DD-r²SCAN": [3.171, 3.171, 5.157], "r²SCAN": [3.184, 3.184, 5.184]}, "volume_per_atom_Å3": {"HSE06": 11.37, "DD-r²SCAN": 11.23, "r²SCAN": 11.38}, "bulk_modulus_GPa": {"HSE06": 199, "DD-r²SCAN": 209, "r²SCAN": 196}, "elastic_constants_in_HSE06_GPa": {"C11": 368, "C12": 134, "C13": 96, "C33": 402, "C44": 101, "C66": 117}, "band_gap_eV": {"HSE06": 3.22, "DD-r²SCAN": 3.81, "r²SCAN": 2.37}, "gap_under_pressure_meV_per_GPa": {"HSE06": 38.6, "DD-r²SCAN": 37.6, "r²SCAN": 35.7, "G₀W₀": 46.2}, "dipole_to_add_per_unit_charge_for_the_conduction_band_in_HSE06_eV": [5.9, 5.9, 11.2, 0.0, 0.0, 0.0]}, "states": [{"charge": 0, "net_spin_μB": 2, "structure_in_HSE06": {"point_group_within_0.04_Å": "m", "in_words": "One Sn has 4 N at 1.97 to 2.11 Å, and lies 0.15 Å from a site of Ga, which in the perfect crystal has 4 neighbours at a mean 1.95 Å. A site of Ga, which in the perfect crystal has 4 neighbours at a mean 1.95 Å, is empty, with 4 N at 2.02 to 2.21 Å from its middle. The largest moments, in μB, are 0.75 on N and 0.75 on N.", "nearest_atoms_Å": ["Sn 0.00 0.88 1.23", "N 0.00 -1.04 0.78", "N 1.67 1.92 0.68", "N -1.67 1.92 0.68", "N 0.00 1.09 -1.87", "N 0.00 0.96 3.34", "N 1.81 -1.93 -1.95", "N -1.81 -1.93 -1.95"]}, "Bader_charges_and_volumes_in_HSE06": "Sn +2.08 e and 12.9 Å³; the perfect host's Ga +1.69 e and 9.1 Å³; the perfect host's N -1.69 e and 13.7 Å³", "elastic_dipole_eV": {"HSE06": [10.9, 11.6, 9.3, -1.8, 0.0, 0.0], "DD-r²SCAN": [11.1, 11.9, 9.3, -2.0, 0.0, 0.0], "r²SCAN": [9.8, 10.2, 9.1, -1.9, 0.0, 0.0]}, "relaxation_volume_Å3": {"HSE06": 8.5, "DD-r²SCAN": 8.2, "r²SCAN": 7.9}, "slopes_of_the_formation_energy": {"meV_per_%_of_biaxial_strain": {"(0 0 1)": {"HSE06": -180, "DD-r²SCAN": -185, "r²SCAN": -157}}, "meV_per_%_of_strain_under_uniaxial_stress": {"[1 0 0]": {"HSE06": -56, "DD-r²SCAN": -56, "r²SCAN": -50}, "[1 1 0], [0 1 0]": {"HSE06": -64, "DD-r²SCAN": -65, "r²SCAN": -55}}}}, {"charge": -1, "net_spin_μB": 1, "structure_in_HSE06": {"point_group_within_0.04_Å": "1", "in_words": "One Sn has 4 N at 1.96 to 2.11 Å, and lies 0.15 Å from a site of Ga, which in the perfect crystal has 4 neighbours at a mean 1.95 Å. A site of Ga, which in the perfect crystal has 4 neighbours at a mean 1.95 Å, is empty, with 4 N at 2.07 to 2.22 Å from its middle. The largest moments, in μB, are 0.75 on N.", "nearest_atoms_Å": ["Sn 0.76 -0.44 1.23", "N -0.90 0.50 0.83", "N 2.50 0.49 0.69", "N 0.83 -2.42 0.69", "N 0.96 -0.57 -1.87", "N 0.84 -0.48 3.34", "N -0.78 2.44 -1.92", "N -2.58 -0.60 -1.95"]}, "Bader_charges_and_volumes_in_HSE06": "Sn +2.08 e and 12.9 Å³", "elastic_dipole_eV": {"HSE06": [10.2, 11.1, 9.9, 0.4, -1.5, -1.3], "DD-r²SCAN": [10.3, 11.2, 9.9, 0.4, -1.6, -1.3], "r²SCAN": [9.2, 9.6, 9.4, 0.4, -1.5, -1.6]}, "relaxation_volume_Å3": {"HSE06": 8.4, "DD-r²SCAN": 8.0, "r²SCAN": 7.7}, "relaxation_volume_with_the_Fermi_level_at_the_conduction_band_Å3": {"HSE06": 2.2, "DD-r²SCAN": 2.0, "r²SCAN": 1.9}, "slopes_of_the_formation_energy": {"meV_per_%_of_biaxial_strain": {"(0 0 1)": {"HSE06": -165, "DD-r²SCAN": -168, "r²SCAN": -144}}, "meV_per_%_of_strain_under_uniaxial_stress": {"[1 0 0]": {"HSE06": -50, "DD-r²SCAN": -51, "r²SCAN": -46}, "[1 1 0]": {"HSE06": -44, "DD-r²SCAN": -44, "r²SCAN": -31}, "[0 1 0]": {"HSE06": -74, "DD-r²SCAN": -75, "r²SCAN": -69}}}}, {"charge": -2, "net_spin_μB": 0, "structure_in_HSE06": {"point_group_within_0.1_Å": "m", "in_words": "One Sn has 4 N at 1.95 to 2.12 Å, and lies 0.15 Å from a site of Ga, which in the perfect crystal has 4 neighbours at a mean 1.95 Å. A site of Ga, which in the perfect crystal has 4 neighbours at a mean 1.95 Å, is empty, with 4 N at 2.11 to 2.15 Å from its middle.", "nearest_atoms_Å": ["Sn 0.00 -0.89 1.23", "N 0.00 1.03 0.88", "N 1.68 -1.92 0.69", "N -1.68 -1.92 0.69", "N 0.00 -0.97 3.34", "N 0.00 -1.15 -1.87", "N 1.76 1.90 -1.92", "N -1.76 1.90 -1.92"]}, "Bader_charges_and_volumes_in_HSE06": "Sn +2.09 e and 12.9 Å³", "elastic_dipole_eV": {"HSE06": [11.4, 11.6, 10.8, 1.4, 0.0, 0.0], "DD-r²SCAN": [11.6, 11.8, 10.8, 1.5, 0.0, 0.0], "r²SCAN": [10.3, 10.5, 10.2, 1.4, 0.0, 0.0]}, "relaxation_volume_Å3": {"HSE06": 9.1, "DD-r²SCAN": 8.7, "r²SCAN": 8.4}, "relaxation_volume_with_the_Fermi_level_at_the_conduction_band_Å3": {"HSE06": -3.3, "DD-r²SCAN": -3.3, "r²SCAN": -3.0}, "slopes_of_the_formation_energy": {"meV_per_%_of_biaxial_strain": {"(0 0 1)": {"HSE06": -178, "DD-r²SCAN": -181, "r²SCAN": -160}}, "meV_per_%_of_strain_under_uniaxial_stress": {"[1 0 0]": {"HSE06": -60, "DD-r²SCAN": -60, "r²SCAN": -52}, "[1 1 0], [0 1 0]": {"HSE06": -61, "DD-r²SCAN": -61, "r²SCAN": -55}}}}], "levels": [{"transition": "(0/-1)", "above_the_valence_band_eV": {"HSE06": 1.56, "DD-r²SCAN": 1.86, "r²SCAN": 1.07}, "growth_of_its_distance_from_the_valence_band_meV_per_GPa": {"HSE06": -1, "DD-r²SCAN": -1, "r²SCAN": -2}, "growth_of_its_distance_from_the_conduction_band_meV_per_GPa": {"HSE06": 40, "DD-r²SCAN": 39, "r²SCAN": 37}}, {"transition": "(-1/-2)", "above_the_valence_band_eV": {"HSE06": 1.97, "DD-r²SCAN": 2.27, "r²SCAN": 1.5}, "growth_of_its_distance_from_the_valence_band_meV_per_GPa": {"HSE06": 5, "DD-r²SCAN": 4, "r²SCAN": 5}, "growth_of_its_distance_from_the_conduction_band_meV_per_GPa": {"HSE06": 34, "DD-r²SCAN": 33, "r²SCAN": 31}}], "agreement_of_the_methods": "Each of the defect's volumes and slopes has 3 methods. Of the 18 that aren't close to zero, they agree on every sign, and their range is a median 11% of the largest size. They agree on the order of the charges' volumes.", "series_in_HSE06": {"hydrostatic_pressure": {"volume_change_%": [-1.5, 0.0, 1.5], "pressure_GPa": [3.09, 0.0, -2.88], "band_gap_eV": [3.341, 3.225, 3.11], "charge_0": {"change_in_formation_energy_meV": [153, 0, -164], "mean_distance_from_Sn_to_its_4_nearest_N_Å": [2.036, 2.043, 2.05], "mean_distance_from_an_empty_site_of_Ga_to_its_neighbours_Å": [2.093, 2.127, 2.16]}, "charge_-1": {"change_in_formation_energy_meV": [149, 0, -161], "mean_distance_from_Sn_to_its_4_nearest_N_Å": [2.034, 2.041, 2.048], "mean_distance_from_an_empty_site_of_Ga_to_its_neighbours_Å": [2.09, 2.124, 2.157]}, "charge_-2": {"change_in_formation_energy_meV": [162, 0, -175], "mean_distance_from_Sn_to_its_4_nearest_N_Å": [2.033, 2.039, 2.046], "mean_distance_from_an_empty_site_of_Ga_to_its_neighbours_Å": [2.101, 2.134, 2.168]}, "(0/-1)_above_the_valence_band_eV": [1.561, 1.564, 1.567], "(-1/-2)_above_the_valence_band_eV": [1.983, 1.97, 1.957]}, "biaxial_strain_on_(0 0 1)": {"strain_%": [-2.0, -1.0, 0.0, 1.0, 2.0], "stress_GPa": [-9.77, -4.71, 0.0, 4.37, 8.4], "volume_change_per_unit_strain": 1.52, "band_gap_eV": [3.321, 3.282, 3.225, 3.094, 2.944], "rise_of_the_valence_top_beyond_its_mean_slope_meV": [15, 4, 0, 62, 137], "charge_0": {"change_in_formation_energy_meV": [285, 162, 0, -196, -420], "mean_distance_from_Sn_to_its_4_nearest_N_Å": [2.024, 2.034, 2.043, 2.053, 2.063], "mean_distance_from_an_empty_site_of_Ga_to_its_neighbours_Å": [2.053, 2.09, 2.127, 2.163, 2.198]}, "charge_-1": {"change_in_formation_energy_meV": [248, 145, 0, -242, -524], "mean_distance_from_Sn_to_its_4_nearest_N_Å": [2.023, 2.032, 2.041, 2.051, 2.061], "mean_distance_from_an_empty_site_of_Ga_to_its_neighbours_Å": [2.05, 2.087, 2.124, 2.161, 2.197]}, "charge_-2": {"change_in_formation_energy_meV": [269, 156, 0, -316, -682], "mean_distance_from_Sn_to_its_4_nearest_N_Å": [2.022, 2.03, 2.039, 2.049, 2.059], "mean_distance_from_an_empty_site_of_Ga_to_its_neighbours_Å": [2.064, 2.099, 2.134, 2.17, 2.206]}, "(0/-1)_above_the_valence_band_eV": [1.528, 1.547, 1.564, 1.519, 1.461], "(-1/-2)_above_the_valence_band_eV": [1.991, 1.981, 1.97, 1.896, 1.812]}, "uniaxial_stress_along_[1 0 0]_unless_another_is_named": {"strain_%": [-1.0, 0.0, 1.0], "stress_GPa": [-3.15, 0.0, 3.02], "volume_change_per_unit_strain": 0.52, "band_gap_eV": [3.206, 3.225, 3.166], "rise_of_the_valence_top_beyond_its_mean_slope_meV": [39, 0, 36], "charge_0": {"direction": ["[1 0 0]", null, "[1 1 0]"], "change_in_formation_energy_meV": [50, 0, -70], "mean_distance_from_Sn_to_its_4_nearest_N_Å": [2.04, 2.043, 2.047], "mean_distance_from_an_empty_site_of_Ga_to_its_neighbours_Å": [2.113, 2.127, 2.139]}, "charge_-1": {"direction": ["[1 1 0]", null, "[0 1 0]"], "change_in_formation_energy_meV": [-2, 0, -114], "mean_distance_from_Sn_to_its_4_nearest_N_Å": [2.038, 2.041, 2.044], "mean_distance_from_an_empty_site_of_Ga_to_its_neighbours_Å": [2.109, 2.124, 2.134]}, "charge_-2": {"direction": ["[1 0 0]", null, "[1 1 0]"], "change_in_formation_energy_meV": [-24, 0, -138], "mean_distance_from_Sn_to_its_4_nearest_N_Å": [2.036, 2.039, 2.043], "mean_distance_from_an_empty_site_of_Ga_to_its_neighbours_Å": [2.122, 2.134, 2.147]}, "(0/-1)_above_the_valence_band_eV": [1.513, 1.564, 1.52], "(-1/-2)_above_the_valence_band_eV": [1.948, 1.97, 1.946]}}, "run_times": ["HSE06 relaxation and search for lower states of the perfect supercell, in the DFT code (300 atoms): 44 s on one H100.", "HSE06 relaxation and search for lower states, in the DFT code, 3 runs (299 atoms): 50 to 53 s each on one H100.", "HSE06 relaxations and searches for lower states under strain of the perfect supercell, in the DFT code, 5 runs (300 atoms): 83 to 145 s each on one H200.", "HSE06 relaxations and searches for lower states under strain, in the DFT code, 3 runs (299 atoms): 332 to 396 s each on one H100.", "DD-r²SCAN relaxation and search for lower states of the perfect supercell, in the DFT code (300 atoms): 58 s on one H200.", "DD-r²SCAN relaxation and search for lower states, in the DFT code, 3 runs (299 atoms): 64 to 83 s each on one H100.", "r²SCAN relaxation and search for lower states of the perfect supercell, in the DFT code (300 atoms): 103 s on 32 vCPUs (AMD EPYC).", "r²SCAN relaxation and search for lower states, in the DFT code, 3 runs (299 atoms): 232 to 392 s each on 32 vCPUs (AMD EPYC, Intel Xeon)."]}